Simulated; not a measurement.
{"reaction": "Si(CH3)3(N(CH3)2) + Br → Si(CH2)(CH3)2(N(CH3)2) + HBr", "what": "Abstraction in the gas: Br takes H from C.", "about": "One reaction of two uncharged molecules in the gas. The first is a precursor for atomic layer or chemical vapour deposition, a fragment of one or the product of its earlier exchanges, and the other a co-reactant, etchant, by-product or radical that it may meet. Such reactions run where doses overlap, and are only analogues of those on a surface. The reaction was listed by rule, so the same pair may react faster in another way, and its molecules may never have been made. Each is taken as a monomer, though some, such as BH3 and many of Al's, dimerise. Formulas show which atoms are joined, and no multiple bonds.", "method": {"program": "PySCF 2.15.1, in Gaussian basis sets with density fitting. Elements beyond Kr have scalar-relativistic core potentials, and lighter ones no relativity.", "search": "The learned potential OrbMol-v2 searched each molecule's shapes, conformers and spins. It sought the path from random guesses with the bonds half made, and by drawing the free molecules together, and followed each saddle down on both sides. Isomers of one complex are taken to interconvert freely.", "structures": "The lowest few forms of each molecule and the lowest path's saddles were relaxed in ωB97X-D3(BJ), in def2-TZVP with def2-SVP on C and H. So were that path's intermediates, and the reactants' complex and the deepest one where the potential binds them by over 34 kJ/mol, in one whole spin. That functional also gave the harmonic vibrations (by finite differences), the dipoles, the Mayer bond orders and the Hirshfeld charges, whose free atoms are spherical, spin-restricted Hartree–Fock ones.", "energies": "Single points on those structures in def2-TZVPD, with no counterpoise correction. ωB97M-V is the main method, and each molecule has the spin that is lowest in it. Open shells are unrestricted, and so is a singlet saddle, pair's complex or molecule with a partly filled d shell, where ωB97X-D3(BJ) finds that lower. Those states were tested for stability only in that functional, from which the others start. The d⁰ molecules of Cr, Ru and Os were tested too, unless a doubt says otherwise, but are taken as open shells only where all four functionals prefer that by 8 kJ/mol or more, since exact exchange favours it. Other singlet molecules are restricted and untested. r²SCAN has no exact exchange, and usually puts barriers too low. Spin–orbit coupling is left out, but for the levels of free O, OH and halogen atoms, which are from separate first-order PBE0 runs in our DFT code.", "CCSD(T)": "On restricted Hartree–Fock orbitals with a frozen core, in def2-TZVPP, plus MP2's change on going to def2-QZVPP. It isn't extrapolated to a complete basis. Transition metals' outer s and p shells, and the d shells of Ga to Br and In to I, are correlated in these valence bases with no counterpoise correction, which overbinds their saddles and complexes (by up to 26 kJ/mol, or 39%, in a few tests in MP2).", "thermal_terms": "Ideal gases at 1 bar, of rigid rotors with unscaled harmonic vibrations, each in one conformer. The entropy of modes under about 100 cm⁻¹ is damped by Grimme's formula. All the methods share these terms.", "rates": "Transition-state theory from the free reactants over each saddle, with Eckart's tunnelling. That is in series with their meeting, as hard spheres 5 Å across, and with the products' parting, by detailed balance with such a meeting (or for a single product, with its falling apart at kT/h). They're forward rates, in the limit of high pressure, with any complex in a steady state. An error of 10 kJ/mol changes one eightfold at 300 °C. The shared entropies' error can be tenfold too, and isn't in the spread."}, "known_errors": ["Against measurements on small molecules, ωB97M-V missed three of our five marks. Its reaction enthalpies are off by 7 kJ/mol on average (8%) in 27 cases with no transition metal, which passed, and by 20 (24%) in 14 with one, which missed. Its 16 rates of abstraction are off threefold on average, which passed. Its 12 other rates are off twentyfold, and their changes between like cases by 106%, which missed. The worst are its only two of transition metals: Ti(NMe2)4 with NH3 is ten million times too slow, for no known reason, and Fe(CO)4 with H2, which changes spin, 20,000 times too fast. Its 20 activation energies are off by 7 kJ/mol (42%), which missed. In that order CCSD(T), which lacks that Ti case, is off by 6%, 16%, elevenfold, eightfold and 21%. Four more cases have no calculated rate. Nearly all the rates are of silanes and germanes, and none is of Mo, W, Ru, Rh or Ir, nor of an exchange between centres, a silylation, an addition to an oxo or a transfer of O.", "In 47 random cases with a rate, most of them small, a separate search from other random starts gave one over ten times higher in 1 (2%), by 300,000 times, and over ten times lower in 2.", "DFT refines only the potential's lowest saddle for a stage, unless that fails. "], "molecules": {"Si(CH3)3(N(CH3)2)": {"spin": "singlet", "reacting_bonds": ["C–H 1.10 Å, order 0.92"], "charges_e": ["C -0.24"], "dipole_D": 0.31, "symmetry_number": 1}, "Br": {"spin": "doublet", "dipole_D": 0.0, "symmetry_number": 1}, "Si(CH2)(CH3)2(N(CH3)2)": {"spin": "doublet", "dipole_D": 0.34, "symmetry_number": 1}, "HBr": {"spin": "singlet", "reacting_bonds": ["Br–H 1.42 Å, order 0.99"], "charges_e": ["Br -0.10"], "dipole_D": 0.95, "symmetry_number": 1}}, "reaction_enthalpy_at_298_K_kJ_mol": {"ωB97M-V": 65.5, "PW6B95-D3(BJ)": 58.4, "PBE0-D3(BJ)": 52.5, "r²SCAN-D4": 38.3, "CCSD(T)": 55.7, "range": "27.2 kJ/mol, 50% of their mean size", "signs": "agree"}, "of_which_zero_point_kJ_mol": -19.6, "reaction_entropy_at_298_K_J_mol_K": 31.2, "ωB97M-V_reaction_free_energy_at_1_bar_kJ_mol": {"100 °C": 54.0, "200 °C": 50.8, "300 °C": 47.6, "400 °C": 44.4}, "paths": [{"whole_spin": "doublet", "tries": 76, "path": "The lowest found. A lower one may exist.", "stages": [{"no_barrier": "On the potential the free products can fall together into the reactants' complex with no barrier. ωB97X-D3(BJ) single points at 20 places on that approach, from +3 to -111 kJ/mol over those molecules in their lowest spins, show none over 4 kJ/mol, though one between two of them wouldn't show, and that functional and basis tend to bind more than ωB97M-V does."}], "lowest_complexes_found": [{"what": "the reactants' complex", "enthalpy_over_the_free_reactants_at_298_K_kJ_mol": {"ωB97M-V": -61.7, "PW6B95-D3(BJ)": -75.0, "PBE0-D3(BJ)": -79.5, "r²SCAN-D4": -92.5, "range": "30.8 kJ/mol, 40% of their mean size", "signs": "agree"}, "entropy_at_298_K_J_mol_K": -126.8, "parting": ["C–H 1.10 Å, order 0.92"], "forming": ["Br–H 3.03 Å, order 0.00"], "other_bonds_between_the_two": ["N–Br 2.52 Å, order 0.41"], "charge_on_the_first_reactants_atoms_e": 0.24, "spin_on_them": 0.42}]}], "rates": {"no_saddle": "The methods enter only by the reaction's free energy, so their agreement says nothing of the rate's error.", "°C": [100, 200, 300, 400], "log10_rate_constant_cm3_per_molecule_and_s": {"ωB97M-V": [-17.0, -15.1, -13.7, -12.8], "PW6B95-D3(BJ)": [-16.1, -14.3, -13.1, -12.3], "PBE0-D3(BJ)": [-15.2, -13.6, -12.6, -11.8], "r²SCAN-D4": [-13.2, -12.0, -11.3, -10.7], "CCSD(T)": [-15.7, -14.0, -12.9, -12.1], "range": [3.8, 3.1, 2.4, 2.1]}, "ωB97M-V_log10_chance_per_collision": [-7.6, -5.6, -4.3, -3.4], "ωB97M-V_limited_at_300_°C_by": "the products' parting, so this is only a ceiling, and the need to line up can make the real rate far lower"}, "run_times": ["search over shapes, conformers and spins, with the learned potential OrbMol-v2, 3 runs (2 to 22 atoms): 14 to 75 s each on 4 vCPUs (AMD EPYC).", "ωB97X-D3(BJ) relaxations and vibrations, and single points in four functionals, in PySCF, 2 runs (21 to 22 atoms): 660 to 1,095 s each on 8 vCPUs (AMD EPYC).", "ωB97X-D3(BJ) relaxations and vibrations, and single points in four functionals, in PySCF, 2 runs (1 to 2 atoms): 7 to 10 s each on 4 vCPUs (AMD EPYC).", "search for a reaction's path, with the learned potential OrbMol-v2 (23 atoms): 699 s on 16 vCPUs (AMD EPYC).", "ωB97X-D3(BJ) single points along a path, in PySCF (23 atoms): 1,352 s on 8 vCPUs (Intel Xeon).", "ωB97X-D3(BJ) relaxation of a complex, its vibrations, and single points in four functionals, in PySCF (23 atoms): 3,601 s on 8 vCPUs (AMD EPYC).", "CCSD(T) in a triple-zeta basis, and MP2 in that and a quadruple-zeta one, in PySCF, 2 runs (21 to 22 atoms): 2,165 to 10,765 s each on 32 vCPUs (AMD EPYC).", "CCSD(T) in a triple-zeta basis, and MP2 in that and a quadruple-zeta one, in PySCF, 2 runs (1 to 2 atoms): 5 to 6 s each on 4 vCPUs (AMD EPYC)."]}